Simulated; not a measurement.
{"series": "The cleavage of diamond-cubic Si on (1 1 1), with guests on Si sites, 1 in 4 cells", "what_changes": "the guest", "about": "These values are gathered from the members' own records, and the series may have further members that aren't given here. A pair of members is compared in the methods that have both. The methods disagree on it if two put it in opposite orders, each by more than any stated margin, and it's otherwise too close to tell if one is within that margin. Signs are counted likewise. A percentage is null where the mean size is within the margin. Agreement between methods doesn't show that they're right.", "quantities": [{"quantity": "the change in the relaxed work of separation, in eV for each guest", "methods_and_checks": ["The work of separation is the energy to part the crystal at a cut, per unit area, and so is the sum of the two new faces' energies. The rigid one moves the two sides apart with no atom relaxed, and the traction is its slope with the opening. The relaxed work's change for each guest is the guest's energy on the new face less that in the crystal, which is the segregation energy in Rice and Wang's theory of embrittlement. A negative one weakens the crystal. The number of guests is fixed, as in a fast fracture, and every cell is neutral. r²SCAN relaxed a member in VASP 6.6.1 (a patched build), and any other functional is a single point on its structures, strained to its own lattice but for HSE06 and r²SCAN+rVV10. Values of this sort haven't been checked against measurements."], "members": [{"member": "Be", "note": "The clean slab's relaxation reaches its held middle, whose bonds changed by up to 4.2% and whose forces reach 0.6 eV/Å. So a thicker slab may give a lower work. ", "r2SCAN": -1.8, "PBEsol": -1.62, "r2SCAN+rVV10": -1.83, "HSE06": -2.23}, {"member": "C", "note": "From either of two starts, a single point for PBEsol's value kept under half the moments of the state that it repeats, so it may be another magnetic state's. From either of two starts, a single point for r²SCAN+rVV10's value kept under half the moments of the state that it repeats, so it may be another magnetic state's. The clean slab's relaxation reaches its held middle, whose bonds changed by up to 4.2% and whose forces reach 0.6 eV/Å. So a thicker slab may give a lower work. ", "r2SCAN": -0.49, "PBEsol": -0.41, "r2SCAN+rVV10": -0.47, "HSE06": -0.5}, {"member": "N", "note": "From either of two starts, a single point for PBEsol's value kept under half the moments of the state that it repeats, so it may be another magnetic state's. The clean slab's relaxation reaches its held middle, whose bonds changed by up to 4.2% and whose forces reach 0.6 eV/Å. So a thicker slab may give a lower work. ", "r2SCAN": -1.41, "PBEsol": -1.28, "r2SCAN+rVV10": -1.38, "HSE06": -1.64}, {"member": "Mg", "note": "The clean slab's relaxation reaches its held middle, whose bonds changed by up to 4.2% and whose forces reach 0.6 eV/Å. So a thicker slab may give a lower work. ", "r2SCAN": -2.56, "PBEsol": -2.36, "r2SCAN+rVV10": -2.59, "HSE06": -2.84}, {"member": "Al", "note": "From either of two starts, a single point for PBEsol's value kept under half the moments of the state that it repeats, so it may be another magnetic state's. The clean slab's relaxation reaches its held middle, whose bonds changed by up to 4.2% and whose forces reach 0.6 eV/Å. So a thicker slab may give a lower work. ", "r2SCAN": -0.89, "r2SCAN+rVV10": -0.9, "HSE06": -1.17}, {"member": "P", "note": "The clean slab's relaxation reaches its held middle, whose bonds changed by up to 4.2% and whose forces reach 0.6 eV/Å. So a thicker slab may give a lower work. "}, {"member": "S", "note": "The clean slab's relaxation reaches its held middle, whose bonds changed by up to 4.2% and whose forces reach 0.6 eV/Å. So a thicker slab may give a lower work. "}, {"member": "Ti", "note": "From either of two starts, a single point for PBEsol's value kept under half the moments of the state that it repeats, so it may be another magnetic state's. The clean slab's relaxation reaches its held middle, whose bonds changed by up to 4.2% and whose forces reach 0.6 eV/Å. So a thicker slab may give a lower work. ", "PBEsol": -2.24, "r2SCAN+rVV10": -1.78, "HSE06": -1.77}, {"member": "Zn", "note": "The clean slab's relaxation reaches its held middle, whose bonds changed by up to 4.2% and whose forces reach 0.6 eV/Å. So a thicker slab may give a lower work. ", "r2SCAN": -1.67, "PBEsol": -1.54, "r2SCAN+rVV10": -1.68, "HSE06": -2.08}, {"member": "Ga", "note": "The clean slab's relaxation reaches its held middle, whose bonds changed by up to 4.2% and whose forces reach 0.6 eV/Å. So a thicker slab may give a lower work. ", "r2SCAN": -0.83, "PBEsol": -0.69, "r2SCAN+rVV10": -0.82, "HSE06": -1.08}, {"member": "Ge", "note": "The clean slab's relaxation reaches its held middle, whose bonds changed by up to 4.2% and whose forces reach 0.6 eV/Å. So a thicker slab may give a lower work. ", "r2SCAN": -0.23, "PBEsol": -0.24, "r2SCAN+rVV10": -0.21, "HSE06": -0.24}, {"member": "As", "note": "The clean slab's relaxation reaches its held middle, whose bonds changed by up to 4.2% and whose forces reach 0.6 eV/Å. So a thicker slab may give a lower work. "}, {"member": "In", "note": "The clean slab's relaxation reaches its held middle, whose bonds changed by up to 4.2% and whose forces reach 0.6 eV/Å. So a thicker slab may give a lower work. ", "r2SCAN": -1.59, "PBEsol": -1.32, "r2SCAN+rVV10": -1.57, "HSE06": -1.81}, {"member": "Sn", "note": "The clean slab's relaxation reaches its held middle, whose bonds changed by up to 4.2% and whose forces reach 0.6 eV/Å. So a thicker slab may give a lower work. ", "r2SCAN": -0.78, "PBEsol": -0.71, "r2SCAN+rVV10": -0.75, "HSE06": -0.77}, {"member": "Sb", "note": "The clean slab's relaxation reaches its held middle, whose bonds changed by up to 4.2% and whose forces reach 0.6 eV/Å. So a thicker slab may give a lower work. ", "HSE06": -2.0}, {"member": "Te", "note": "The clean slab's relaxation reaches its held middle, whose bonds changed by up to 4.2% and whose forces reach 0.6 eV/Å. So a thicker slab may give a lower work. ", "r2SCAN": -3.12, "PBEsol": -2.32, "r2SCAN+rVV10": -3.08, "HSE06": -3.27}, {"member": "Pb", "note": "The clean slab's relaxation reaches its held middle, whose bonds changed by up to 4.2% and whose forces reach 0.6 eV/Å. So a thicker slab may give a lower work. ", "r2SCAN": -1.48, "PBEsol": -1.37, "r2SCAN+rVV10": -1.42, "HSE06": -1.48}, {"member": "Bi", "note": "From either of two starts, a single point for r²SCAN's value kept under half the moments of the state that it repeats, so it may be another magnetic state's. From either of two starts, a single point for PBEsol's value kept under half the moments of the state that it repeats, so it may be another magnetic state's. From either of two starts, a single point for r²SCAN+rVV10's value kept under half the moments of the state that it repeats, so it may be another magnetic state's. The clean slab's relaxation reaches its held middle, whose bonds changed by up to 4.2% and whose forces reach 0.6 eV/Å. So a thicker slab may give a lower work. "}]}, {"quantity": "the change in the peak of the rigid traction, in per cent", "methods_and_checks": ["The work of separation is the energy to part the crystal at a cut, per unit area, and so is the sum of the two new faces' energies. The rigid one moves the two sides apart with no atom relaxed, and the traction is its slope with the opening. The relaxed work's change for each guest is the guest's energy on the new face less that in the crystal, which is the segregation energy in Rice and Wang's theory of embrittlement. A negative one weakens the crystal. The number of guests is fixed, as in a fast fracture, and every cell is neutral. r²SCAN relaxed a member in VASP 6.6.1 (a patched build), and any other functional is a single point on its structures, strained to its own lattice but for HSE06 and r²SCAN+rVV10. Values of this sort haven't been checked against measurements."], "members": [{"member": "Be", "note": "The clean slab's relaxation reaches its held middle, whose bonds changed by up to 4.2% and whose forces reach 0.6 eV/Å. So a thicker slab may give a lower work. ", "r2SCAN": -7.5, "PBEsol": -6.4, "r2SCAN+rVV10": -7.3}, {"member": "C", "note": "From either of two starts, a single point for PBEsol's value kept under half the moments of the state that it repeats, so it may be another magnetic state's. From either of two starts, a single point for r²SCAN+rVV10's value kept under half the moments of the state that it repeats, so it may be another magnetic state's. The clean slab's relaxation reaches its held middle, whose bonds changed by up to 4.2% and whose forces reach 0.6 eV/Å. So a thicker slab may give a lower work. ", "r2SCAN": 6.1, "PBEsol": 7.0, "r2SCAN+rVV10": 6.0}, {"member": "N", "note": "From either of two starts, a single point for PBEsol's value kept under half the moments of the state that it repeats, so it may be another magnetic state's. The clean slab's relaxation reaches its held middle, whose bonds changed by up to 4.2% and whose forces reach 0.6 eV/Å. So a thicker slab may give a lower work. ", "r2SCAN": 7.7, "PBEsol": 7.1, "r2SCAN+rVV10": 7.6}, {"member": "Mg", "note": "The clean slab's relaxation reaches its held middle, whose bonds changed by up to 4.2% and whose forces reach 0.6 eV/Å. So a thicker slab may give a lower work. ", "r2SCAN": -13.5, "PBEsol": -13.8, "r2SCAN+rVV10": -13.2}, {"member": "Al", "note": "From either of two starts, a single point for PBEsol's value kept under half the moments of the state that it repeats, so it may be another magnetic state's. The clean slab's relaxation reaches its held middle, whose bonds changed by up to 4.2% and whose forces reach 0.6 eV/Å. So a thicker slab may give a lower work. ", "r2SCAN": -5.5, "PBEsol": -5.5, "r2SCAN+rVV10": -5.4}, {"member": "P", "note": "The clean slab's relaxation reaches its held middle, whose bonds changed by up to 4.2% and whose forces reach 0.6 eV/Å. So a thicker slab may give a lower work. ", "r2SCAN": -13.0, "PBEsol": -10.6, "r2SCAN+rVV10": -12.3}, {"member": "S", "note": "The clean slab's relaxation reaches its held middle, whose bonds changed by up to 4.2% and whose forces reach 0.6 eV/Å. So a thicker slab may give a lower work. ", "r2SCAN": 2.4, "PBEsol": 2.1, "r2SCAN+rVV10": 2.4}, {"member": "Ti", "note": "From either of two starts, a single point for PBEsol's value kept under half the moments of the state that it repeats, so it may be another magnetic state's. The clean slab's relaxation reaches its held middle, whose bonds changed by up to 4.2% and whose forces reach 0.6 eV/Å. So a thicker slab may give a lower work. ", "r2SCAN": -7.8, "PBEsol": -7.5, "r2SCAN+rVV10": -7.5}, {"member": "Zn", "note": "The clean slab's relaxation reaches its held middle, whose bonds changed by up to 4.2% and whose forces reach 0.6 eV/Å. So a thicker slab may give a lower work. ", "r2SCAN": -8.2, "PBEsol": -7.8, "r2SCAN+rVV10": -7.8}, {"member": "Ga", "note": "The clean slab's relaxation reaches its held middle, whose bonds changed by up to 4.2% and whose forces reach 0.6 eV/Å. So a thicker slab may give a lower work. ", "r2SCAN": -5.0, "PBEsol": -4.8, "r2SCAN+rVV10": -4.8}, {"member": "Ge", "note": "The clean slab's relaxation reaches its held middle, whose bonds changed by up to 4.2% and whose forces reach 0.6 eV/Å. So a thicker slab may give a lower work. ", "PBEsol": -1.9}, {"member": "As", "note": "The clean slab's relaxation reaches its held middle, whose bonds changed by up to 4.2% and whose forces reach 0.6 eV/Å. So a thicker slab may give a lower work. ", "r2SCAN": -14.0, "PBEsol": -11.5, "r2SCAN+rVV10": -13.2}, {"member": "In", "note": "The clean slab's relaxation reaches its held middle, whose bonds changed by up to 4.2% and whose forces reach 0.6 eV/Å. So a thicker slab may give a lower work. ", "r2SCAN": -6.5, "PBEsol": -6.5, "r2SCAN+rVV10": -6.3}, {"member": "Sn", "note": "The clean slab's relaxation reaches its held middle, whose bonds changed by up to 4.2% and whose forces reach 0.6 eV/Å. So a thicker slab may give a lower work. ", "r2SCAN": -4.4, "PBEsol": -4.4, "r2SCAN+rVV10": -4.1}, {"member": "Sb", "note": "The clean slab's relaxation reaches its held middle, whose bonds changed by up to 4.2% and whose forces reach 0.6 eV/Å. So a thicker slab may give a lower work. ", "r2SCAN": -14.5, "PBEsol": -12.6, "r2SCAN+rVV10": -13.8}, {"member": "Te", "note": "The clean slab's relaxation reaches its held middle, whose bonds changed by up to 4.2% and whose forces reach 0.6 eV/Å. So a thicker slab may give a lower work. ", "r2SCAN": -24.0, "PBEsol": -21.4, "r2SCAN+rVV10": -23.0}, {"member": "Pb", "note": "The clean slab's relaxation reaches its held middle, whose bonds changed by up to 4.2% and whose forces reach 0.6 eV/Å. So a thicker slab may give a lower work. ", "r2SCAN": -6.7, "PBEsol": -6.8, "r2SCAN+rVV10": -6.4}, {"member": "Bi", "note": "From either of two starts, a single point for r²SCAN's value kept under half the moments of the state that it repeats, so it may be another magnetic state's. From either of two starts, a single point for PBEsol's value kept under half the moments of the state that it repeats, so it may be another magnetic state's. From either of two starts, a single point for r²SCAN+rVV10's value kept under half the moments of the state that it repeats, so it may be another magnetic state's. The clean slab's relaxation reaches its held middle, whose bonds changed by up to 4.2% and whose forces reach 0.6 eV/Å. So a thicker slab may give a lower work. ", "r2SCAN": -16.3, "PBEsol": -14.6, "r2SCAN+rVV10": -15.5}]}]}